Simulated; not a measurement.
{"property": "migration barrier, by several methods", "host": "GaSb", "host_structure": "zinc-blende", "defect": "interstitial Cl", "charge": -1, "unpaired_electrons": 0, "definition": "The highest point of the lowest path that was found on which the guest can travel without end in at least one direction, counted from the defect's lowest form (a form is a relaxed local minimum), at a fixed charge and spin. As for diffusion in equilibrium, the path needn't pass through that form, though a guest that starts there has to get out of it first. The guest may take a host atom's site while that atom stays beside it (within 3.3 Å for the lowest form, unless the path has a lower one, and about 4.7 Å on the way, or 0.3 Å more in the larger cell). It leaves out the energy to form the defect, and any trapping at others. That path is r²SCAN's, for travel in all three dimensions, to within about 0.05 eV. A rough first look in r²SCAN tried the charges +1 and −1. This one was taken as the lowest of those over part of the gap. It needn't be the stable one at a given Fermi level.", "in_every_method": "The structures are r²SCAN's, in fixed supercells on the host's r²SCAN lattice, and the other methods' values are at those. A method shares the doubts of those that it builds on. There is no zero-point, thermal or spin–orbit term, and the two functionals have no added dispersion term. The values are for supercells with no spin polarisation, and a state with opposite moments on two parts of the defect can be lower. A charged cell has a uniform background, and no correction, which would nearly cancel in a barrier.", "check_against_measurements": "The measured barriers were of guests and vacancies, mostly in silicon, all under 2.1 eV, and none of a halogen. RPA+ and CCSD(T) came no nearer than r²SCAN. The search can miss a lower form or path, which no later method would mend, and a measured barrier can include trapping or be along a harder direction.", "methods": [{"method": "r²SCAN", "program": "dft", "how": "Plane-wave PAW DFT, on the host's r²SCAN lattice, with the supercell fixed and all atoms free. Forms were relaxed from many starts and joined by climbing-image elastic bands, in r²SCAN at 420 eV, in 64 sites with 2×2×2 k-points. The search then went on from its low forms and hops in 128 sites with one mean-value k-point. In all it took 91 relaxations and 69 bands in r²SCAN. r²SCAN's barrier is from single points on the deciding structures, at 520 eV with 2×2×2 k-points. Those runs were made earlier, and aren't among the times below.", "known_error": "It missed 20 measured barriers in covalent semiconductors by 0.11 eV on average (at worst 0.75 too low).", "barrier_eV": 1.04}, {"method": "HSE06", "program": "dft", "how": "r²SCAN's value, plus the change from r²SCAN to HSE06 in self-consistent single points, in 64 sites at 520 eV with 2×2×2 k-points.", "known_error": "It missed 20 measured barriers in covalent semiconductors by 0.14 eV on average (at worst 0.76 too low).", "barrier_eV": 1.09}, {"method": "RPA+ on r²SCAN's orbitals", "program": "dft", "how": "r²SCAN's value, plus the change from r²SCAN to exact exchange with random-phase correlation and a local short-range correction, evaluated once on r²SCAN's orbitals. That is for the whole cell of 64 sites at 500 eV, without the cores' correlation, at the one k-point (½, ½, 0).", "known_error": "It missed 19 measured barriers in covalent semiconductors by 0.11 eV on average (at worst 0.78 too low). Another k-point moved its change by up to 0.24 eV in a test with a small gap, and by 0.03 or less in four others.", "barrier_eV": 1.09, "each_run_with_its_scf": ["40.4 minutes on 32 vCPUs, with 29 GiB", "43.7 minutes on 32 vCPUs, with 29 GiB"]}, {"method": "RPA+ on HSE06's orbitals", "program": "dft", "how": "HSE06's value, plus the change from HSE06 to exact exchange with random-phase correlation and a local short-range correction, evaluated once on HSE06's orbitals. That is for the whole cell of 64 sites at 500 eV, without the cores' correlation, at the one k-point (½, ½, 0).", "known_error": "It missed 20 measured barriers in covalent semiconductors by 0.11 eV on average (at worst 0.77 too low). Other k-points moved its change by up to 0.05 eV in five hops in Si and Ge.", "barrier_eV": 1.09, "each_run_with_its_scf": ["51.5 minutes on 32 vCPUs, with 37 GiB", "48.8 minutes on 32 vCPUs, with 37 GiB"]}, {"method": "CCSD(T) embedded in RPA+", "program": "dft", "how": "The value in RPA+ on HSE06's orbitals, plus the change when coupled cluster with singles, doubles and perturbative triples replaces it for a region around the defect, in the same cell and at the same k-point. It keeps about 8 to 11 virtual natural orbitals for each occupied one, with an MP2 correction for more. The rest of the crystal stays in RPA+.", "known_error": "It missed 20 measured barriers in covalent semiconductors by 0.11 eV on average (at worst 0.73 too low). A larger region or more virtual orbitals moved it by up to 0.03 eV in five simple closed-shell hops.", "why_null": "It wasn't run, since a region of whole shells, with all the nearest neighbours of the atoms that change, would have over about 48 occupied orbitals, the limit that was set for these machines' memory.", "barrier_eV": null}], "structures": {"about": "r²SCAN's places in the smaller cell, in Å, of the atoms near the change, at the minimum and then at the saddle, where like atoms are paired by nearness. The saddle needn't lie beside the minimum, so the arrows needn't show a single hop, and an atom's periodic image may be nearer to the guest than the place that is shown.", "unit_cell_ang": [[6.132, 0.0, 0.0], [0.0, 6.132, 0.0], [0.0, 0.0, 6.132]], "supercell_ang": [[0.0, 0.0, 12.265], [12.265, 0.0, 0.0], [0.0, 12.265, 0.0]], "atoms": ["Cl 0.00 0.00 0.00 → 0.89 -0.88 -0.88", "Ga 1.53 1.54 -1.53 → 1.57 1.51 -1.56", "Ga 1.53 -1.53 1.53 → 1.57 -1.56 1.51", "Ga -1.54 -1.53 -1.54 → -1.51 -1.57 -1.57", "Ga -1.54 1.54 1.54 → -1.52 1.52 1.51", "Sb 0.00 0.00 -3.17 → -0.18 0.18 -3.30", "Sb 0.00 -3.17 0.00 → -0.18 -3.30 0.18", "Sb 3.17 0.00 0.00 → 3.31 0.19 0.18", "Sb 0.00 3.17 0.00 → 0.02 3.04 -0.02", "Sb -3.17 0.00 0.00 → -3.04 -0.02 -0.02", "Sb 0.00 0.00 3.17 → 0.02 -0.02 3.04"]}, "run_times": ["r²SCAN single point, in the DFT code, 2 runs (65 atoms): 32 to 42 s each on 16 vCPUs (AMD EPYC).", "HSE06 single point, in the DFT code, 2 runs (65 atoms): 237 to 264 s each on 16 vCPUs (AMD EPYC).", "RPA+ single point on r²SCAN's orbitals, in the DFT code, 2 runs (65 atoms): 2,428 to 2,626 s each on 32 vCPUs (AMD EPYC).", "RPA+ single point on HSE06's orbitals, in the DFT code, 2 runs (65 atoms): 2,931 to 3,088 s each on 32 vCPUs (AMD EPYC)."]}